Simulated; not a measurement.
{"series": "Wet etching by HO₂⁻, keeping its O–O bond, with 3 further water molecules: Si–OSiH₃, with OH or NH₂ on the centre", "what_changes": "the number of NH₂ groups on the centre", "about": "These values are gathered from the members' own records, and the series may have further members that aren't given here. A pair of members is compared in the methods that have both. The methods disagree on it if two put it in opposite orders, each by more than any stated margin, and it's otherwise too close to tell if one is within that margin. Signs are counted likewise. A percentage is null where the mean size is within the margin. Agreement between methods doesn't show that they're right.", "quantities": [{"quantity": "the free-energy barrier at 25 °C, in kJ/mol, as the largest rise from the separate reactants, their complex or an intermediate", "methods_and_checks": ["Each cluster is a free molecule, whose name gives the bond that breaks after a dash, or as atoms 1 and 2 of its SMILES, and one step's rate isn't a film's etch rate. The functionals' values are def2-TZVPD single points by PySCF 2.15.1, in SMD water unless another continuum is named, on B3LYP-D4's structures, which a learned potential proposed, and with B3LYP-D4's vibrations. Any CCSD(T) is Psi4 1.11's DLPNO, with MP2's correction to the basis limit and ωB97M-V's solvation. The separate reactants are the cluster alone, and the etchant with its waters, each at 1 mol/L but for water, which is pure. Every method's barrier is along the path whose top is the lowest found by ωB97M-V, though it may start from a minimum beside that path, and every method's highest free energy is on that same path, which needn't be the lowest by the other methods. These calculations missed their check against measurements. ωB97M-V's barriers are 13 kJ/mol (17%) off on average for molecules in water, and order 49 of 53 clearly different pairs rightly, but its differences are about as far off as the measured ones are large. Against films' etch rates it's 27 kJ/mol (30%) off for Si, Ge and their compounds, and 44 (54%) too low for metals' oxides. It orders only 24 of 35 clear pairs of films rightly, and wrongly makes nitride faster than silica in dilute HF, and Ge slower than Si in H₂O₂."], "members": [{"member": "Si(OH)₃–OSiH₃", "note": "Associative.", "ωB97M-V": 66.1, "PBE0-D3(BJ)": 69.5, "r²SCAN-D4": 64.0, "LC-ωPBE-D3(BJ)": 71.7, "CCSD(T)": 68.2, "ωB97M-V in C-PCM": 60.1}, {"member": "Si(NH₂)(OH)₂–OSiH₃", "note": "Associative.", "ωB97M-V": 53.4, "PBE0-D3(BJ)": 53.7, "r²SCAN-D4": 44.4, "LC-ωPBE-D3(BJ)": 59.6, "CCSD(T)": 59.7, "ωB97M-V in C-PCM": 50.4}, {"member": "Si(NH₂)₂(OH)–OSiH₃", "note": "Associative.", "ωB97M-V": 61.7, "PBE0-D3(BJ)": 64.5, "r²SCAN-D4": 62.5, "LC-ωPBE-D3(BJ)": 66.8, "ωB97M-V in C-PCM": 64.2}, {"member": "Si(NH₂)₃–OSiH₃", "note": "Associative.", "ωB97M-V": 68.3, "r²SCAN-D4": 67.1, "LC-ωPBE-D3(BJ)": 72.7, "ωB97M-V in C-PCM": 76.9}]}, {"quantity": "the path's highest free energy above the separate reactants at 25 °C, in kJ/mol", "methods_and_checks": ["Each cluster is a free molecule, whose name gives the bond that breaks after a dash, or as atoms 1 and 2 of its SMILES, and one step's rate isn't a film's etch rate. The functionals' values are def2-TZVPD single points by PySCF 2.15.1, in SMD water unless another continuum is named, on B3LYP-D4's structures, which a learned potential proposed, and with B3LYP-D4's vibrations. Any CCSD(T) is Psi4 1.11's DLPNO, with MP2's correction to the basis limit and ωB97M-V's solvation. The separate reactants are the cluster alone, and the etchant with its waters, each at 1 mol/L but for water, which is pure. Every method's barrier is along the path whose top is the lowest found by ωB97M-V, though it may start from a minimum beside that path, and every method's highest free energy is on that same path, which needn't be the lowest by the other methods. These calculations missed their check against measurements. ωB97M-V's barriers are 13 kJ/mol (17%) off on average for molecules in water, and order 49 of 53 clearly different pairs rightly, but its differences are about as far off as the measured ones are large. Against films' etch rates it's 27 kJ/mol (30%) off for Si, Ge and their compounds, and 44 (54%) too low for metals' oxides. It orders only 24 of 35 clear pairs of films rightly, and wrongly makes nitride faster than silica in dilute HF, and Ge slower than Si in H₂O₂."], "members": [{"member": "Si(OH)₃–OSiH₃", "ωB97M-V": 61.2, "PBE0-D3(BJ)": 59.5, "r²SCAN-D4": 52.2, "LC-ωPBE-D3(BJ)": 69.0, "CCSD(T)": 66.0, "ωB97M-V in C-PCM": 50.6}, {"member": "Si(NH₂)(OH)₂–OSiH₃", "ωB97M-V": 53.4, "PBE0-D3(BJ)": 53.7, "r²SCAN-D4": 41.7, "LC-ωPBE-D3(BJ)": 59.6, "CCSD(T)": 59.7, "ωB97M-V in C-PCM": 50.4}, {"member": "Si(NH₂)₂(OH)–OSiH₃", "ωB97M-V": 61.7, "PBE0-D3(BJ)": 64.5, "r²SCAN-D4": 52.7, "LC-ωPBE-D3(BJ)": 66.8, "ωB97M-V in C-PCM": 64.2}, {"member": "Si(NH₂)₃–OSiH₃", "ωB97M-V": 68.3, "PBE0-D3(BJ)": 72.2, "r²SCAN-D4": 60.4, "LC-ωPBE-D3(BJ)": 72.7, "ωB97M-V in C-PCM": 76.9}], "agreement": {"margin": 4.0, "all methods": {"on_each_member's_sign": {"agree": 4, "disagree": 0}, "on_each_pair's_order": {"agree": 3, "disagree": 0, "too_close_to_tell": 3}}, "PBE0-D3(BJ) against ωB97M-V": {"on_each_member's_sign": {"agree": 4, "disagree": 0}, "on_each_pair's_order": {"agree": 5, "disagree": 0, "too_close_to_tell": 1}, "mean_difference": 1.33, "mean_absolute_difference_as_percent_of_the_mean_size": 3.6, "mean_absolute_difference_in_changes_between_members_as_percent_of_their_mean_size": 42.7}, "r²SCAN-D4 against ωB97M-V": {"on_each_member's_sign": {"agree": 4, "disagree": 0}, "on_each_pair's_order": {"agree": 5, "disagree": 0, "too_close_to_tell": 1}, "mean_difference": -9.4, "mean_absolute_difference_as_percent_of_the_mean_size": 15.4, "mean_absolute_difference_in_changes_between_members_as_percent_of_their_mean_size": 25.2}, "LC-ωPBE-D3(BJ) against ωB97M-V": {"on_each_member's_sign": {"agree": 4, "disagree": 0}, "on_each_pair's_order": {"agree": 4, "disagree": 0, "too_close_to_tell": 2}, "mean_difference": 5.88, "mean_absolute_difference_as_percent_of_the_mean_size": 9.6, "mean_absolute_difference_in_changes_between_members_as_percent_of_their_mean_size": 25.0}, "ωB97M-V in C-PCM against ωB97M-V": {"on_each_member's_sign": {"agree": 4, "disagree": 0}, "on_each_pair's_order": {"agree": 4, "disagree": 0, "too_close_to_tell": 2}, "mean_difference": -0.625, "mean_absolute_difference_as_percent_of_the_mean_size": 10.1, "mean_absolute_difference_in_changes_between_members_as_percent_of_their_mean_size": 139.6}, "CCSD(T) against ωB97M-V": {"on_each_member's_sign": {"agree": 2, "disagree": 0}, "on_each_pair's_order": {"agree": 1, "disagree": 0}, "mean_difference": 5.55, "mean_absolute_difference_as_percent_of_the_mean_size": 9.7, "mean_absolute_difference_in_changes_between_members_as_percent_of_their_mean_size": 19.2}}}]}